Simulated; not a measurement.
{"formula": "Mg3Pd2Ga", "space_group": "Fd-3m", "property": "Bader charges", "method": {"name": "r²SCAN, with Bader's analysis of the density", "program": "our DFT code", "known_error": "In our tests on over 100 crystals, our DFT code's and VASP's mean charges of an element differed by 0.01 e in the median, and by about 0.3 e at most, in perchlorates, where our DFT code's match a calculation with all the electrons."}, "notes": ["A Bader charge is not an oxidation state: in a salt it's usually smaller, and in an alloy it also counts how the atoms share the space.", "Our own script averages the atoms' charges, and gives any maximum of the density on a bond between two like atoms of a non-metal or metalloid to those atoms.", "Electrons between the atoms, as in an electride, count as an atom's unless the density has a maximum there."], "values": {"mean_charges_e": {"Mg": 1.46, "Pd": -2.21, "Ga": 0.04}, "mean_basin_volumes_Å3": {"Mg": 7.5, "Pd": 32.7, "Ga": 15.9}}, "structure": {"origin_choice": 2, "cell": {"a": 11.846}, "sites": [["Mg", "48f", 0.4299, 0.125, 0.125], ["Pd", "32e", 0.2137, 0.2137, 0.2137], ["Ga", "16c", 0, 0, 0]], "relaxed_in": "r²SCAN", "starting_structure": "a guess, made by putting other elements into another crystal's structure, and relaxing or resizing it with learned potentials"}, "ground_state": {"method": "r²SCAN", "program": "our DFT code", "energy_above_hull_meV_per_atom": 0, "magnetic_order": "none"}, "run_times": {"this_property": ["Our DFT code, r²SCAN single point with Bader charges (24 atoms, 6×6×6 k-mesh): 48 s on 4 vCPUs (Intel Xeon)."]}}